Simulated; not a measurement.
{"material": "Cmcm Ta₃N₅(001) on F-43m GaSb(110)", "family": "junctions of semiconductors and insulators", "design": {"substrate": "GaSb", "film": "Ta3N5", "fit": 1}, "method": "One abrupt interface between two stoichiometric slabs in vacuum, at 0 K, with the film strained to the substrate. Indices are on the axes of each space group's standard setting. Each crystal was relaxed beforehand in r²SCAN+rVV10 in VASP. The learned potential PET-MAD ranked its faces and endings, and with D3 chose the arrangement, and but for magnetic metals and some other magnets set the film's thinning and inner displacements and each slab's far face, which DFT holds as they are. r²SCAN+rVV10 in our DFT code (PAW, 480 eV, dipole correction) relaxed up to 6 Å on each side of the interface, and the same atoms of each slab alone, for up to three pairs of endings. The values are those of the pair with the highest work of separation less the cost of its two cuts, which is the potential's less what the bare slabs gain in DFT. Band edges are those of the unstrained bulk crystals in HSE06, plus any spin–orbit shift from r²SCAN in VASP, lined up by the atoms' potentials in each slab's middle, and followed to the interface along any field there.", "check_against_measurements": {"summary": "The valence offsets were compared with published measurements on 103 pairs, whatever face was measured, and the conduction offsets on 40, many of them derived from measured gaps. They were 0.91 and 0.93 eV off (root mean square). Half of the valence offsets were within 0.38 eV, but 19 missed by over 1 eV, and the worst by 3.9 eV. Sorted afterwards, those with a face that is said to be made neutral by a partly filled plane, or with a warning of a field, did no better than predicting no change, and those with a gap of over 6 eV were about 1.2 eV off. The work and the dipole are unchecked. About a fifth of the library was added after this comparison: most of its magnets, ordered alloys and semimetals, every crystal of over 24 atoms, and those with Pr, Nd or a noble gas.", "properties": {"valence offset": {"bar": "missed, with a mean error in a change of 0.92 eV, against a bar of 0.35 and 1.76 for predicting no change", "least_change_taken_as_resolved": "0.95 eV"}, "conduction offset": {"bar": "missed, with a mean error in a change of 0.70 eV, against a bar of 0.35 and 1.42 for predicting no change", "least_change_taken_as_resolved": "0.95 eV"}}}, "known_limit": "Our DFT code often warns that a k-mesh, which is shifted off Γ, lacks the crystal's symmetry. For 107 bulk crystals with that warning, the HSE06 gaps were within 0.1 eV of VASP's. Its effect on the slabs is untested.", "warnings": ["Nothing tests how far the two crystals would react in time, or whether this interface could be grown. Other faces, endings or oxygen contents can give very different values."], "substrate": {"formula": "GaSb", "space_group": "F-43m", "lattice_lengths_A": [6.11, 6.11, 6.11], "face": "(110)", "cells_in_the_ending": 1, "outer_planes_before_relaxing": "GaSb, GaSb at 2.2 Å", "on_the_relaxed_bare_face": "each element's outermost atom lies at a depth of 0.0 Å for Sb and 0.8 Å for Ga", "hse06_gap_eV": 0.61, "r2scan_rvv10_gap_without_spin_orbit_coupling_eV": 0.49, "spin_orbit_coupling_included": true, "bare_ionisation_energy_eV": 4.57, "bare_electron_affinity_eV": 3.95}, "film": {"formula": "Ta3N5", "space_group": "Cmcm", "lattice_lengths_A": [3.874, 10.24, 10.272], "face": "(001)", "cells_in_the_ending": 1, "outer_planes_before_relaxing": "TaN, N at 0.6 Å, TaN at 2.0 Å", "on_the_relaxed_bare_face": "each element's outermost atom lies at a depth of 0.0 Å for N and 0.3 Å for Ta", "note": "The lattice lengths are the unstrained crystal's, and the bare levels the strained film's.", "hse06_gap_eV": 2.24, "r2scan_rvv10_gap_without_spin_orbit_coupling_eV": 1.58, "spin_orbit_coupling_included": true, "bare_ionisation_energy_eV": 5.87, "bare_electron_affinity_eV": 3.64}, "fit": "4 cells of Ta₃N₅(001) on 3 of GaSb(110), with [100] along [1-1-2], in 79.2 Å² and 226 atoms; the film is strained by +3.3% and −3.4% in the plane and +0.3% along its normal", "values": {"valence_offset_eV": -1.79, "conduction_offset_eV": -0.17, "work_of_separation_J_per_m2": 0.62, "shortest_distance_across_A": 2.01, "interface_dipole_eV": -0.49, "alignment": "staggered (type II), with the lower conduction edge in Ta₃N₅ and the higher valence edge in GaSb"}, "standard_errors": {}, "definitions": {"valence_offset_eV": "The film's valence edge less the substrate's.", "conduction_offset_eV": "The film's conduction edge less the substrate's.", "work_of_separation_J_per_m2": "The energy to part the interface into two relaxed slabs, with the film still strained.", "shortest_distance_across_A": "The shortest distance between an atom of the substrate and one of the film.", "interface_dipole_eV": "How far joining raises the film's levels against the substrate's, from where a common vacuum level puts them."}, "search": ["the learned potential PET-MAD, with D3's dispersion, relaxed 32 placings, and has a work of separation of 0.62 J/m² for this one", "GaSb ends, before relaxing and in one cell of its face, in GaSb, GaSb at 2.2 Å", "Ta₃N₅ ends, before relaxing and in one cell of its face, in TaN, N at 0.6 Å, TaN at 2.0 Å"], "other_endings": [], "bonding": "shortest distance across 2.01 Å (N–Ga, the film's atom first); contacts within 1.17 times their covalent radii and 0.7 Å of both atoms' shortest: N–Ga 2.5 per nm² at 2.01–2.03 Å, Ta–Sb 3.8 per nm² at 2.84–3.12 Å", "structure": {"cell_A": [[4.32, 6.11, 0.0], [-8.64, 6.11, 0.0], [0.0, 0.0, 64.0]], "symbols": "Ga Sb Ga Sb Ga Sb Ga Sb Ga Sb Ga Sb Ga Sb Ga Sb Ga Sb Ga Sb Ga Sb Ga Sb Ga Sb Ga Sb Ga Sb Ga Sb Ga Sb Ga Sb Ga Sb Ga Sb Ga Sb Ga Sb Ga Sb Ga Sb Ga Sb Ga Sb Ga Sb Ga Sb Ga Sb Ga Sb Ga Sb Ga Sb Ga Sb Ta N N Ta N N N Ta Ta N N Ta N N N Ta Ta N N Ta N N N Ta Ta N N Ta N N N Ta Ta N N Ta N N N Ta Ta N N Ta N N N Ta Ta N N Ta N N N Ta Ta N N Ta N N N Ta Ta N N Ta N N N Ta Ta N N Ta N N N Ta Ta N N Ta N N N Ta Ta N N Ta N N N Ta Ta N N Ta N N N Ta Ta N N Ta N N N Ta Ta N N Ta N N N Ta Ta N N Ta N N N Ta Ta N N Ta N N N Ta Ta N N Ta N N N Ta Ta N N Ta N N N Ta Ta N N Ta N N N Ta", "substrate_atoms": 66, "positions_from_the_learned_potential_A": [[-0.01, 6.57, 8.32], [-2.17, 7.85, 7.54], [-2.16, 9.14, 9.88], [-4.32, 4.57, 10.01], [-4.32, 6.12, 12.15], [-2.16, 7.66, 12.11], [-2.16, 9.16, 14.29], [-4.32, 10.69, 14.29], [-4.32, 6.11, 16.45], [-2.16, 7.64, 16.45], [-2.16, 9.16, 18.61], [-4.32, 10.69, 18.61], [-4.32, 6.11, 20.77], [-2.16, 7.64, 20.77], [-2.16, 9.16, 22.93], [-4.32, 10.69, 22.93], [-4.35, 6.09, 25.1], [-2.17, 7.58, 25.03], [-2.24, 9.1, 27.16], [-4.32, 10.68, 27.29], [-4.34, 6.39, 28.78], [-2.41, 7.95, 29.49], [-4.33, 6.57, 8.32], [-6.49, 7.85, 7.54], [-6.48, 9.14, 9.88], [-4.32, 10.68, 10.01], [0.0, 0.01, 12.15], [-6.48, 7.66, 12.11], [-6.48, 9.16, 14.29], [0.0, 4.58, 14.29], [0.0, 0.0, 16.45], [-6.48, 7.64, 16.45], [2.16, 3.05, 18.61], [0.0, 4.58, 18.61], [0.0, 0.0, 20.77], [-6.48, 7.64, 20.77], [-6.48, 9.16, 22.93], [0.0, 4.58, 22.93], [-4.32, 12.21, 25.12], [-6.5, 7.66, 25.11], [2.09, 3.19, 27.23], [-0.05, 4.73, 27.47], [-4.16, 12.0, 29.61], [-6.56, 7.62, 29.25], [-0.01, 0.46, 8.32], [-2.17, 1.74, 7.54], [-2.16, 3.03, 9.88], [0.0, 4.57, 10.01], [0.0, 6.12, 12.15], [-2.16, 1.55, 12.11], [-2.16, 3.05, 14.29], [-4.32, 4.58, 14.29], [0.0, 6.11, 16.45], [2.16, 7.64, 16.45], [-2.16, 3.05, 18.61], [-4.32, 4.58, 18.61], [0.0, 6.11, 20.77], [2.16, 7.64, 20.77], [-2.16, 3.05, 22.93], [-4.32, 4.58, 22.93], [0.0, 6.07, 25.16], [2.16, 7.62, 25.05], [-2.03, 3.03, 27.19], [-4.3, 4.4, 27.16], [-0.1, 6.68, 29.54], [-1.96, 1.45, 29.25], [-0.71, 5.0, 56.13], [-2.31, 3.84, 56.46], [-4.64, 5.49, 55.68], [-3.36, 4.58, 54.6], [-1.6, 5.63, 54.48], [-4.47, 5.36, 53.04], [-2.24, 3.79, 52.67], [-0.61, 4.92, 52.43], [-3.72, 4.84, 51.25], [-2.07, 5.96, 51.1], [0.14, 4.38, 50.63], [-1.12, 5.3, 49.28], [-2.83, 4.2, 49.28], [0.14, 4.38, 47.93], [-2.07, 5.96, 47.46], [-3.72, 4.84, 47.31], [-0.59, 4.91, 46.1], [-2.23, 3.78, 45.94], [-4.44, 5.37, 45.48], [-3.18, 4.44, 44.13], [-1.48, 5.54, 44.13], [-4.45, 5.36, 42.77], [-2.23, 3.78, 42.32], [-0.58, 4.91, 42.16], [-3.72, 4.84, 40.95], [-2.07, 5.96, 40.79], [0.14, 4.38, 40.33], [-1.12, 5.3, 38.98], [-2.83, 4.2, 38.98], [0.14, 4.38, 37.62], [-2.07, 5.96, 37.16], [-3.72, 4.84, 37.0], [-0.58, 4.89, 35.81], [-2.24, 3.77, 35.56], [-4.46, 5.36, 35.18], [-3.33, 4.48, 33.57], [-1.53, 5.61, 33.77], [-4.67, 5.35, 32.45], [-2.21, 3.8, 31.88], [-0.59, 4.86, 32.2], [-3.95, 9.58, 56.13], [-5.55, 8.42, 56.46], [0.76, 3.96, 55.68], [2.04, 3.05, 54.6], [-4.84, 10.21, 54.48], [0.93, 3.84, 53.04], [-5.48, 8.37, 52.67], [-3.85, 9.5, 52.43], [1.68, 3.31, 51.25], [-5.31, 10.54, 51.1], [-3.1, 8.96, 50.63], [-4.36, 9.88, 49.28], [-6.07, 8.79, 49.28], [-3.1, 8.96, 47.93], [-5.31, 10.55, 47.46], [1.68, 3.31, 47.31], [-3.83, 9.49, 46.1], [-5.47, 8.36, 45.94], [0.96, 3.84, 45.48], [-6.42, 9.02, 44.13], [-4.72, 10.12, 44.13], [0.95, 3.83, 42.77], [-5.47, 8.36, 42.32], [-3.82, 9.49, 42.16], [1.68, 3.31, 40.95], [-5.31, 10.54, 40.79], [-3.1, 8.96, 40.33], [-4.36, 9.88, 38.98], [-6.07, 8.79, 38.98], [-3.1, 8.96, 37.62], [-5.31, 10.55, 37.16], [1.68, 3.31, 37.0], [-3.88, 9.53, 35.84], [-5.47, 8.35, 35.55], [0.97, 3.86, 35.2], [-6.44, 9.05, 33.61], [-4.69, 10.23, 33.7], [0.88, 3.76, 32.54], [-5.3, 8.3, 31.99], [-3.76, 9.51, 32.04], [1.45, 8.05, 56.13], [-0.15, 6.89, 56.46], [-2.48, 8.54, 55.68], [-1.2, 7.64, 54.6], [0.56, 8.68, 54.48], [-2.31, 8.42, 53.04], [-0.08, 6.84, 52.67], [1.55, 7.97, 52.43], [-1.56, 7.89, 51.25], [0.09, 9.02, 51.1], [2.3, 7.43, 50.63], [1.04, 8.35, 49.28], [-0.67, 7.26, 49.28], [2.3, 7.44, 47.93], [0.09, 9.02, 47.46], [-1.56, 7.89, 47.31], [1.57, 7.96, 46.1], [-0.07, 6.83, 45.94], [-2.28, 8.42, 45.48], [-1.02, 7.5, 44.13], [0.68, 8.59, 44.13], [-2.29, 8.41, 42.77], [-0.07, 6.83, 42.32], [1.58, 7.96, 42.16], [-1.56, 7.89, 40.95], [0.09, 9.02, 40.79], [2.3, 7.43, 40.33], [1.04, 8.35, 38.98], [-0.67, 7.26, 38.98], [2.3, 7.44, 37.62], [0.09, 9.02, 37.16], [-1.56, 7.89, 37.0], [1.53, 8.0, 35.84], [-0.09, 6.85, 35.64], [-2.33, 8.43, 35.22], [-1.19, 7.63, 33.82], [0.57, 8.6, 33.66], [-2.25, 8.57, 32.56], [0.08, 6.59, 31.52], [1.58, 7.94, 31.98], [-6.11, 6.52, 56.13], [-3.39, 11.47, 56.46], [2.92, 7.02, 55.68], [4.2, 6.11, 54.6], [-7.0, 7.15, 54.48], [3.09, 6.89, 53.04], [-3.32, 11.42, 52.67], [-6.01, 6.45, 52.43], [3.84, 6.36, 51.25], [-7.47, 7.49, 51.1], [-5.26, 5.91, 50.63], [-6.52, 6.83, 49.28], [-3.91, 11.84, 49.28], [-5.26, 5.91, 47.93], [-7.47, 7.49, 47.46], [3.84, 6.36, 47.31], [-5.99, 6.43, 46.1], [-3.31, 11.41, 45.94], [3.12, 6.9, 45.48], [-4.26, 12.08, 44.13], [-6.88, 7.07, 44.13], [3.11, 6.89, 42.77], [-3.31, 11.41, 42.32], [-5.98, 6.44, 42.16], [3.84, 6.36, 40.95], [-7.47, 7.49, 40.79], [-5.26, 5.91, 40.33], [-6.52, 6.83, 38.98], [-3.91, 11.84, 38.98], [-5.26, 5.91, 37.62], [-7.47, 7.49, 37.16], [3.84, 6.36, 37.0], [-5.98, 6.43, 35.81], [-3.33, 11.44, 35.64], [3.07, 6.9, 35.21], [4.19, 6.11, 33.8], [-6.99, 7.03, 33.63], [3.02, 6.95, 32.54], [-3.36, 11.34, 31.28], [-6.07, 6.45, 31.94]], "relaxed_positions_A": [[-0.01, 6.57, 8.32], [-2.17, 7.85, 7.54], [-2.16, 9.14, 9.88], [-4.32, 4.57, 10.01], [-4.32, 6.12, 12.15], [-2.16, 7.66, 12.11], [-2.16, 9.16, 14.29], [-4.32, 10.69, 14.29], [-4.32, 6.11, 16.45], [-2.16, 7.64, 16.45], [-2.16, 9.16, 18.61], [-4.32, 10.69, 18.61], [-4.32, 6.11, 20.77], [-2.16, 7.64, 20.77], [-2.16, 9.16, 22.93], [-4.32, 10.69, 22.93], [-4.37, 6.09, 25.1], [-2.18, 7.57, 25.04], [-2.29, 9.11, 27.12], [-4.36, 10.69, 27.26], [-4.45, 6.36, 28.81], [-2.55, 7.99, 29.48], [-4.33, 6.57, 8.32], [-6.49, 7.85, 7.54], [-6.48, 9.14, 9.88], [-4.32, 10.68, 10.01], [0.0, 0.01, 12.15], [-6.48, 7.66, 12.11], [-6.48, 9.16, 14.29], [0.0, 4.58, 14.29], [0.0, 0.0, 16.45], [-6.48, 7.64, 16.45], [2.16, 3.05, 18.61], [0.0, 4.58, 18.61], [0.0, 0.0, 20.77], [-6.48, 7.64, 20.77], [-6.48, 9.16, 22.93], [0.0, 4.58, 22.93], [-4.35, 12.23, 25.1], [-6.52, 7.66, 25.1], [2.07, 3.19, 27.18], [-0.09, 4.74, 27.51], [-4.14, 12.03, 29.57], [-6.61, 7.72, 29.31], [-0.01, 0.46, 8.32], [-2.17, 1.74, 7.54], [-2.16, 3.03, 9.88], [0.0, 4.57, 10.01], [0.0, 6.12, 12.15], [-2.16, 1.55, 12.11], [-2.16, 3.05, 14.29], [-4.32, 4.58, 14.29], [0.0, 6.11, 16.45], [2.16, 7.64, 16.45], [-2.16, 3.05, 18.61], [-4.32, 4.58, 18.61], [0.0, 6.11, 20.77], [2.16, 7.64, 20.77], [-2.16, 3.05, 22.93], [-4.32, 4.58, 22.93], [-0.01, 6.07, 25.18], [2.14, 7.63, 25.06], [-2.06, 3.05, 27.18], [-4.35, 4.39, 27.17], [-0.2, 6.76, 29.58], [-2.03, 1.41, 29.21], [-0.65, 4.98, 56.07], [-2.25, 3.82, 56.41], [-4.58, 5.47, 55.63], [-3.3, 4.56, 54.54], [-1.54, 5.61, 54.43], [-4.41, 5.35, 52.99], [-2.18, 3.77, 52.61], [-0.55, 4.9, 52.38], [-3.66, 4.82, 51.2], [-2.01, 5.94, 51.04], [0.2, 4.36, 50.58], [-1.06, 5.28, 49.23], [-2.77, 4.19, 49.23], [0.2, 4.36, 47.87], [-2.01, 5.94, 47.41], [-3.66, 4.82, 47.25], [-0.53, 4.89, 46.05], [-2.17, 3.76, 45.89], [-4.38, 5.35, 45.43], [-3.12, 4.42, 44.08], [-1.42, 5.52, 44.08], [-4.39, 5.34, 42.72], [-2.17, 3.76, 42.26], [-0.52, 4.89, 42.11], [-3.66, 4.82, 40.89], [-2.01, 5.94, 40.74], [0.2, 4.36, 40.28], [-1.06, 5.28, 38.92], [-2.77, 4.19, 38.93], [0.2, 4.36, 37.57], [-2.01, 5.94, 37.11], [-3.66, 4.82, 36.95], [-0.52, 4.88, 35.75], [-2.18, 3.76, 35.52], [-4.39, 5.34, 35.13], [-3.3, 4.51, 33.56], [-1.49, 5.59, 33.73], [-4.59, 5.34, 32.38], [-2.15, 3.79, 31.85], [-0.55, 4.87, 32.14], [-3.89, 9.56, 56.07], [-5.49, 8.4, 56.41], [0.82, 3.94, 55.63], [2.1, 3.03, 54.54], [-4.78, 10.19, 54.43], [0.99, 3.82, 52.99], [-5.42, 8.35, 52.61], [-3.79, 9.48, 52.38], [1.74, 3.29, 51.2], [-5.25, 10.53, 51.04], [-3.04, 8.94, 50.58], [-4.3, 9.86, 49.23], [-6.01, 8.77, 49.23], [-3.04, 8.94, 47.87], [-5.25, 10.53, 47.41], [1.74, 3.29, 47.25], [-3.77, 9.47, 46.05], [-5.41, 8.34, 45.89], [1.02, 3.82, 45.43], [-6.36, 9.01, 44.08], [-4.66, 10.1, 44.08], [1.01, 3.81, 42.72], [-5.41, 8.34, 42.26], [-3.76, 9.47, 42.11], [1.74, 3.29, 40.89], [-5.25, 10.53, 40.74], [-3.04, 8.94, 40.28], [-4.3, 9.86, 38.92], [-6.01, 8.77, 38.93], [-3.04, 8.94, 37.57], [-5.25, 10.53, 37.11], [1.74, 3.29, 36.95], [-3.79, 9.5, 35.77], [-5.4, 8.34, 35.5], [1.03, 3.82, 35.16], [-6.38, 9.07, 33.6], [-4.65, 10.22, 33.64], [0.95, 3.81, 32.5], [-5.26, 8.28, 32.0], [-3.71, 9.5, 31.95], [1.51, 8.03, 56.07], [-0.09, 6.87, 56.41], [-2.42, 8.52, 55.63], [-1.14, 7.62, 54.54], [0.62, 8.66, 54.43], [-2.25, 8.4, 52.99], [-0.02, 6.82, 52.61], [1.61, 7.96, 52.38], [-1.5, 7.87, 51.2], [0.15, 9.0, 51.04], [2.36, 7.42, 50.58], [1.1, 8.33, 49.23], [-0.61, 7.24, 49.23], [2.36, 7.42, 47.87], [0.15, 9.0, 47.41], [-1.5, 7.87, 47.25], [1.63, 7.94, 46.05], [-0.01, 6.81, 45.89], [-2.22, 8.4, 45.43], [-0.96, 7.48, 44.08], [0.74, 8.57, 44.08], [-2.23, 8.39, 42.72], [-0.01, 6.81, 42.26], [1.64, 7.95, 42.11], [-1.5, 7.87, 40.89], [0.15, 9.0, 40.74], [2.36, 7.42, 40.28], [1.1, 8.33, 38.92], [-0.61, 7.24, 38.93], [2.36, 7.42, 37.57], [0.15, 9.0, 37.11], [-1.5, 7.87, 36.95], [1.6, 7.98, 35.78], [-0.02, 6.82, 35.57], [-2.25, 8.4, 35.16], [-1.11, 7.61, 33.73], [0.64, 8.61, 33.65], [-2.2, 8.59, 32.52], [0.05, 6.68, 31.59], [1.65, 7.97, 31.94], [-6.05, 6.51, 56.07], [-3.33, 11.46, 56.41], [2.98, 7.0, 55.63], [4.26, 6.09, 54.54], [-6.94, 7.14, 54.43], [3.15, 6.87, 52.99], [-3.26, 11.4, 52.61], [-5.95, 6.43, 52.38], [3.9, 6.34, 51.2], [-7.41, 7.47, 51.04], [-5.2, 5.89, 50.58], [-6.46, 6.81, 49.23], [-3.85, 11.82, 49.23], [-5.2, 5.89, 47.87], [-7.41, 7.47, 47.41], [3.9, 6.35, 47.25], [-5.93, 6.42, 46.05], [-3.25, 11.39, 45.89], [3.18, 6.88, 45.43], [-4.2, 12.06, 44.08], [-6.82, 7.05, 44.08], [3.17, 6.87, 42.72], [-3.25, 11.4, 42.26], [-5.92, 6.42, 42.11], [3.9, 6.34, 40.89], [-7.41, 7.47, 40.74], [-5.2, 5.89, 40.28], [-6.46, 6.81, 38.92], [-3.85, 11.82, 38.93], [-5.2, 5.89, 37.57], [-7.41, 7.47, 37.11], [3.9, 6.35, 36.95], [-5.93, 6.41, 35.75], [-3.26, 11.41, 35.59], [3.13, 6.87, 35.16], [4.23, 6.11, 33.73], [-6.94, 7.02, 33.63], [3.09, 6.96, 32.45], [-3.31, 11.37, 31.27], [-6.02, 6.46, 31.94]], "largest_force_eV_per_A": 0.065}, "run_times": ["structure search with the learned potential PET-MAD and D3 (226 atoms): 709 s on 16 vCPUs (AMD EPYC).", "r²SCAN+rVV10 potentials and edges of a bulk crystal in our DFT code, 2 runs (2 to 16 atoms): 4 to 6 s each on 16 vCPUs (AMD EPYC).", "HSE06 band edges of a bulk crystal in our DFT code, 2 runs (2 to 16 atoms): 8 to 13 s each on 16 vCPUs (AMD EPYC).", "r²SCAN+rVV10 relaxation of a slab in our DFT code, 3 runs (66 to 226 atoms): 119 to 1,021 s each on 16 vCPUs (AMD EPYC, Intel Xeon).", "r²SCAN+rVV10 single point of a slab in our DFT code, 3 runs (66 to 226 atoms): 54 to 697 s each on 16 vCPUs (AMD EPYC)."]}